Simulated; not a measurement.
{"property": "nucleation of a metal on a surface: a small cluster, flat against heaped", "metal": "Ru", "atoms": 2, "substrate": "bare TiN(100)", "series": ["Ru clusters on bare TiN(100), by the number of atoms", "Clusters of 2 atoms on bare TiN(100), by the metal", "Clusters of 2 Ru atoms, by the substrate"], "slab": "The slab was cut from the bulk crystal, with 4 atomic layers. The lowest 2 are held at the bulk's places. Its cell has 104 atoms. ", "method": "Plane-wave PAW DFT, with a dipole correction, a 3×3 k-mesh and 0.15 eV of Gaussian smearing, from which the energies are extrapolated to none. r²SCAN+rVV10 (cutoff 510 eV) chose the structures. RPBE (510 eV) and PBEsol (510 eV) relaxed those again wherever they give a value, with no wider search. All are on r²SCAN+rVV10's lattice. In the DFT code each final energy had a search for lower electronic states with collinear spins, which doesn't try every magnetic order. There is no spin–orbit, zero-point or thermal term, and no vibrations were calculated. The free atom is in each method's lowest state, which needn't be the real atom's.", "search": "The learned potentials PET-MAD-S v1.6.0 and PET-OMat-S v1.0.0 (with D3) and a third one relaxed 350 random, grown and altered starts, and any that split or came within 4.3 Å of its periodic image was dropped. r²SCAN+rVV10 at 450 eV on a 2×2 k-mesh shifted off Γ began to relax 8 of their low structures, and went on with 4, of which 2 had the full settings. A potential also chose some of the relaxations' steps, but every structure here ends on DFT's own forces (at most 0.06 eV/Å, or 0.08 in the other relaxed methods).", "definitions": "A cluster is heaped if an atom sits on top of others, or stands over 1.2 Å above one and clearly further from the slab, so an upright one counts. Any other is called flat, and can be tilted, puckered or even three-dimensional. Either may be a saddle. One under which a bond of the slab has parted counts apart, as reacted. Reactions, alloying and defects weren't searched for. But for their difference, the energies are of the lower of flat and heaped, and a positive binding is a gain.", "known_errors": "This method missed our own marks against measurements. In r²SCAN+rVV10, dimers' binding on metals had a median error of 47% (0.09 eV; always guessing the measured median gives 34%), too strong in 6 of 14, with the right sign in 10 of 11 changes over 0.1 eV. Lone atoms' binding, nearly all on metals, had a median error of 26% (0.53 eV; always guessing the measured median gives 15%), too strong in 21 of 26, with the right sign in 48 of 62 changes over 0.1 eV. Whether the flat cluster of six is the lower gave the observed wetting in 50 of 59 pairs, and wrongly said 'wets' in 9 and 'does not wet' in 0, while guessing that metals alone are wetted gets 50. No nitride, silica or passivated face was among these. A search of twice the effort from another seed, on 25 random pairs of this sort, ended over 0.1 eV lower for 8 of 129 structures and as much higher for 1 (by at most 1.2 eV, or 11% of that one's binding against free atoms). It found 6 forms that the first hadn't, and missed 3. With a denser mesh (and a metal one layer thicker) or a wider sheet, the binding per atom of 12 clusters of four against free atoms moved by at most 0.09 eV (2%). Heaped less flat moved by at most 0.11 eV (10% of its mean size), but for one case whose new search missed the lowest heap, by 2.0 eV.", "energies_eV": {"binding per atom, against lone adatoms": {"r²SCAN+rVV10": 0.52, "RPBE": 0.47, "PBEsol": 0.56}, "binding of the last atom, against a lone adatom": {"r²SCAN+rVV10": 1.05, "RPBE": 0.93, "PBEsol": 1.13}, "energy per atom over the bulk metal": {"r²SCAN+rVV10": 2.5, "RPBE": 2.37, "PBEsol": 2.65}, "binding per atom, against free atoms": {"r²SCAN+rVV10": 4.17, "RPBE": 3.61, "PBEsol": 5.12}}, "agreement_on_the_sign": {"binding per atom, against lone adatoms": "all 3 methods agree"}, "forms_not_found": {"heaped": "The potentials' search gave no heaped structure, so DFT tried none."}, "structures_in_r²SCAN+rVV10": {"surface_cell_ang": [[10.77, 0.0], [0.0, 10.77]], "flat": {"shape": "a line", "raised_atoms": 0, "distances_between_neighbours_ang": [2.5], "each_atom's_nearest_in_the_slab_ang": ["N 1.92", "N 1.92"], "heights_over_the_clean_slab's_highest_atom_but_H_ang": [1.73, 1.73], "largest_move_of_a_slab_atom_but_H_ang": 0.19, "bader_charge_e": -0.76, "atoms'_Hirshfeld_moments_muB": [1.0, 1.0], "moment_of_the_cell_muB": 1.8, "work_function_eV": 3.42, "binding_within_the_cluster_lifted_off_and_frozen_eV": 2.38, "binding_of_that_frozen_cluster_to_the_slab_eV": 5.96, "distance_to_its_periodic_image_ang": 8.8, "atoms_from_its_middle_ang": ["Ru -0.70 -1.04 0.00", "Ru 0.70 1.04 0.00"], "nearest_slab_atoms_ang": ["N 0.85 1.27 -1.90", "N -0.85 -1.28 -1.90", "Ti 1.29 -0.87 -1.70", "Ti -1.29 0.86 -1.70", "Ti 2.94 1.67 -1.82", "Ti -2.94 -1.67 -1.82", "Ti 0.41 3.35 -1.82", "Ti -0.41 -3.35 -1.82"]}}, "lone_adatom": {"binding_against_the_free_atom_eV": {"r²SCAN+rVV10": 3.64, "RPBE": 3.14, "PBEsol": 4.56}, "in_r²SCAN+rVV10": {"each_atom's_nearest_in_the_slab_ang": ["N 1.92"], "heights_over_the_clean_slab's_highest_atom_but_H_ang": [1.67], "largest_move_of_a_slab_atom_but_H_ang": 0.2, "bader_charge_e": -0.47, "atoms'_Hirshfeld_moments_muB": [0.0], "moment_of_the_cell_muB": 0.0, "work_function_eV": 2.92}}, "free_atom's_unpaired_electrons": {"r²SCAN+rVV10": 4.0, "RPBE": 4.0, "PBEsol": 4.0}, "bulk_metal_cohesive_energy_eV": {"r²SCAN+rVV10": 6.67, "RPBE": 5.98, "PBEsol": 7.77}, "clean_slab_in_r²SCAN+rVV10": {"work_function_eV": 2.77}, "run_times": ["relaxations with a learned potential, and not DFT, 5 runs (105 to 106 atoms): 1 to 10 s each on one shared H100.", "search for a cluster's structures on the learned potential PET-MAD-S v1.6.0, 2 runs (105 to 106 atoms): 168 to 399 s each on 8 vCPUs (AMD EPYC, Intel Xeon).", "search for a cluster's structures on the learned potential PET-OMat-S v1.0.0, 2 runs (105 to 106 atoms): 158 to 446 s each on 8 vCPUs (AMD EPYC).", "r²SCAN+rVV10 points of a first look at a cluster, in the DFT code, 3 runs (105 to 106 atoms): 120 to 145 s each on 16 vCPUs (AMD EPYC).", "r²SCAN+rVV10 points of a first look at a cluster (first steps chosen on PET-MAD-S v1.6.0, corrected to them), in the DFT code, 7 runs (105 to 106 atoms): 114 to 261 s each on 16 vCPUs (AMD EPYC).", "r²SCAN+rVV10 points of a first look at a cluster (first steps chosen on PET-OMat-S v1.0.0, corrected to them), in the DFT code, 3 runs (105 to 106 atoms): 117 to 167 s each on 16 vCPUs (AMD EPYC).", "r²SCAN+rVV10 points that relax a cluster (first steps chosen on PET-OMat-S v1.0.0, corrected to them), in the DFT code (106 atoms): 716 s on 16 vCPUs (AMD EPYC).", "r²SCAN+rVV10 points that relax a cluster, in the DFT code (106 atoms): 408 s on 16 vCPUs (AMD EPYC).", "r²SCAN+rVV10 points that relax a cluster, with the search for lower states, in the DFT code (106 atoms): 618 s on 32 vCPUs (AMD EPYC).", "r²SCAN+rVV10 points that relax a cluster, with the search for lower states (first steps chosen on PET-MAD-S v1.6.0, corrected to them), in the DFT code, 3 runs (105 to 106 atoms): 778 to 1,055 s each on 32 vCPUs (AMD EPYC, Intel Xeon).", "RPBE points that relax a cluster, with the search for lower states, in the DFT code (106 atoms): 403 s on 32 vCPUs (Intel Xeon).", "PBEsol points that relax a cluster, with the search for lower states, in the DFT code (106 atoms): 342 s on 32 vCPUs (AMD EPYC).", "r²SCAN+rVV10 single points of a cluster lifted off its slab, with the search for lower states, in the DFT code (2 atoms): 102 s on 8 vCPUs (AMD EPYC).", "r²SCAN+rVV10 relaxation of a clean slab (104 atoms): 848 s on 16 vCPUs (AMD EPYC).", "test of whether clusters break a slab's bonds, on the learned potential PET-MAD-S v1.6.0 (108 atoms): 166 s on 4 vCPUs (AMD EPYC).", "test of whether clusters break a slab's bonds, on the learned potential PET-OMat-S v1.0.0 (108 atoms): 177 s on 4 vCPUs (AMD EPYC).", "drawing of a cluster's random starts, 14 runs (105 to 110 atoms): 2 to 3 s each on 4 vCPUs (AMD EPYC).", "RPBE relaxation of a clean slab, 2 runs (104 atoms): 47 to 375 s each on 16 vCPUs (AMD EPYC).", "RPBE points that relax a cluster, with the search for lower states (first steps chosen on PET-MAD-S v1.6.0, corrected to them), in the DFT code (105 atoms): 331 s on 32 vCPUs (AMD EPYC).", "PBEsol relaxation of a clean slab, 2 runs (104 atoms): 39 to 333 s each on 16 vCPUs (AMD EPYC).", "PBEsol points that relax a cluster, with the search for lower states (first steps chosen on PET-MAD-S v1.6.0, corrected to them), in the DFT code (105 atoms): 302 s on 32 vCPUs (AMD EPYC).", "r²SCAN+rVV10 single point of a clean slab, with the search for lower states, in the DFT code (104 atoms): 805 s on 16 vCPUs (AMD EPYC).", "r²SCAN+rVV10 states of a free atom in the DFT code (1 atoms): 43 s on 8 vCPUs (AMD EPYC).", "r²SCAN+rVV10 relaxation of a bulk metal in the DFT code (2 atoms): 17 s on 8 vCPUs (AMD EPYC).", "RPBE single point of a clean slab, with the search for lower states, in the DFT code (104 atoms): 346 s on 16 vCPUs (AMD EPYC).", "RPBE states of a free atom in the DFT code (1 atoms): 18 s on 8 vCPUs (AMD EPYC).", "RPBE relaxation of a bulk metal in the DFT code (2 atoms): 10 s on 8 vCPUs (AMD EPYC).", "PBEsol single point of a clean slab, with the search for lower states, in the DFT code (104 atoms): 349 s on 16 vCPUs (AMD EPYC).", "PBEsol states of a free atom in the DFT code (1 atoms): 14 s on 8 vCPUs (AMD EPYC).", "PBEsol relaxation of a bulk metal in the DFT code (2 atoms): 10 s on 8 vCPUs (AMD EPYC)."]}